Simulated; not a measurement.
{"formula": "La3Bi13Ti12O48", "space_group": "P1", "property": "effective masses", "method": {"name": "r²SCAN without spin–orbit coupling or phonons, as the bare bands' conductivity masses, averaged over each edge's carriers at 300 K", "program": "The DFT code and BoltzTraP2 26.3.1"}, "notes": ["A carrier's mass is the harmonic mean over directions.", "The distance to the next band is the least at one k-point, among the states within 0.1 eV of the edge.", "Spin–orbit coupling on its heavy atoms can change the masses markedly.", "Values are capped at 50 mₑ. A heavier mass is only rough, and the interpolation's noise can make it far too light.", "The calculated cell is nearly 2 copies of a smaller one. That folds the bands, so the next band can be the same one, brought from another wavevector."], "caution": "Some of these results are doubtful; see the notes after them.", "structure": {"cell": {"a": 5.434, "b": 10.818, "c": 16.824, "alpha": 89.97, "beta": 80.91, "gamma": 89.84}, "sites": [["La", "1a", -0.0001, 0.0015, 0.0004], ["La", "1a", 0.0002, 0.5037, 0.002], ["La", "1a", 0.4983, 0.2551, 0.9995], ["Bi", "1a", 0.1839, 0.0069, 0.7385], ["Bi", "1a", 0.1883, 0.5075, 0.7408], ["Bi", "1a", 0.3438, 0.994, 0.4494], ["Bi", "1a", 0.346, 0.4937, 0.4497], ["Bi", "1a", 0.4209, 0.7435, 0.2966], ["Bi", "1a", 0.4227, 0.2442, 0.2957], ["Bi", "1a", 0.5306, 0.7596, 0.0143], ["Bi", "1a", 0.6866, 0.2508, 0.7387], ["Bi", "1a", 0.6869, 0.7487, 0.7402], ["Bi", "1a", 0.845, 0.2652, 0.4499], ["Bi", "1a", 0.8448, 0.7651, 0.4497], ["Bi", "1a", 0.9214, 0.0161, 0.2954], ["Bi", "1a", 0.9244, 0.5149, 0.2957], ["Ti", "1a", 0.074, 0.2541, 0.874], ["Ti", "1a", 0.0738, 0.7525, 0.8726], ["Ti", "1a", 0.1983, 0.7538, 0.6164], ["Ti", "1a", 0.1996, 0.2551, 0.6159], ["Ti", "1a", 0.4336, 0.0081, 0.1286], ["Ti", "1a", 0.4332, 0.5014, 0.1296], ["Ti", "1a", 0.5717, 0.507, 0.8752], ["Ti", "1a", 0.5748, 0.002, 0.8727], ["Ti", "1a", 0.6969, 0.0025, 0.6166], ["Ti", "1a", 0.6995, 0.5026, 0.6163], ["Ti", "1a", 0.9349, 0.2531, 0.1277], ["Ti", "1a", 0.9461, 0.7523, 0.1311], ["O", "1a", -0.0003, 0.2785, 0.9888], ["O", "1a", 0.0882, 0.7162, 0.7543], ["O", "1a", 0.0904, 0.2195, 0.7561], ["O", "1a", 0.1083, 0.1337, 0.3728], ["O", "1a", 0.1079, 0.3839, 0.373], ["O", "1a", 0.1091, 0.8837, 0.3726], ["O", "1a", 0.11, 0.6336, 0.3732], ["O", "1a", 0.1744, 0.8852, 0.1131], ["O", "1a", 0.1803, 0.3826, 0.1145], ["O", "1a", 0.2011, 0.6318, 0.0976], ["O", "1a", 0.2052, 0.1307, 0.0933], ["O", "1a", 0.2422, 0.2809, 0.5113], ["O", "1a", 0.2427, 0.7812, 0.512], ["O", "1a", 0.2446, 0.604, 0.8836], ["O", "1a", 0.2614, 0.1108, 0.892], ["O", "1a", 0.3333, 0.8638, 0.8594], ["O", "1a", 0.3489, 0.3577, 0.8616], ["O", "1a", 0.374, 0.0314, 0.2337], ["O", "1a", 0.3737, 0.527, 0.235], ["O", "1a", 0.3781, 0.6036, 0.6263], ["O", "1a", 0.3773, 0.1038, 0.6253], ["O", "1a", 0.4396, 0.8644, 0.6514], ["O", "1a", 0.4443, 0.3626, 0.65], ["O", "1a", 0.4957, 0.4793, 0.9882], ["O", "1a", 0.5155, 0.9746, 0.987], ["O", "1a", 0.5849, 0.041, 0.7551], ["O", "1a", 0.5894, 0.5359, 0.7546], ["O", "1a", 0.6073, 0.8742, 0.3729], ["O", "1a", 0.6079, 0.1242, 0.3729], ["O", "1a", 0.6084, 0.374, 0.3727], ["O", "1a", 0.6093, 0.6244, 0.3734], ["O", "1a", 0.6691, 0.8684, 0.1146], ["O", "1a", 0.6809, 0.3737, 0.114], ["O", "1a", 0.7019, 0.6255, 0.0965], ["O", "1a", 0.7037, 0.1237, 0.0949], ["O", "1a", 0.7427, 0.476, 0.5115], ["O", "1a", 0.7438, 0.9757, 0.512], ["O", "1a", 0.7487, 0.6499, 0.8856], ["O", "1a", 0.7616, 0.145, 0.8889], ["O", "1a", 0.8461, 0.398, 0.8633], ["O", "1a", 0.8453, 0.8957, 0.8531], ["O", "1a", 0.8744, 0.2257, 0.2332], ["O", "1a", 0.8778, 0.6526, 0.6259], ["O", "1a", 0.8823, 0.7293, 0.2361], ["O", "1a", 0.8781, 0.152, 0.6271], ["O", "1a", 0.9392, 0.8919, 0.6518], ["O", "1a", 0.9427, 0.392, 0.6501], ["O", "1a", 0.968, 0.7761, 0.9866]], "relaxed_in": "r²SCAN", "starting_structure": "a guess, made by putting other elements into another crystal's structure, and relaxing or resizing it with learned potentials"}, "values": {"electron_mass_mₑ": 1.1, "electron_masses_by_direction_mₑ": {"at 2° from a": 0.68, "at 2° from the normal to the ac plane": 0.76, "normal to the ab plane": "over 50"}, "electron_density_of_states_mass_mₑ": 1.5, "effective_density_of_conduction_states_at_300_K_per_cm3": 4.5e+19, "distance_to_the_next_conduction_band_eV": 0.18, "hole_mass_mₑ": 8.2, "hole_masses_by_direction_mₑ": {"at 2° from b": 4.2, "at 2° from a": 7.8, "normal to the ab plane": "over 50"}, "hole_density_of_states_mass_mₑ": 7.7, "effective_density_of_valence_states_at_300_K_per_cm3": 5.3e+20, "distance_to_the_next_valence_band_eV": 0.02}, "ground_state": {"method": "r²SCAN", "program": "dft", "energy_above_hull_meV_per_atom": 0, "magnetic_order": "none"}, "notes_on_the_results": {"notes": ["Electrons: 0.68 mₑ at 2° from a, 0.76 at 2° from the normal to the ac plane and 22000 normal to the ab plane, with a harmonic mean of 1.08. Their density-of-states mass, with all bands and valleys, is 1.47 mₑ. At the edge's own wavevector, the next band lies 0.22 eV higher. Among the states within 0.1 eV of the edge, that vertical distance falls to about 0.18 eV.", "Holes: 4.22 mₑ at 2° from b, 7.84 at 2° from a and 360 normal to the ab plane, with a harmonic mean of 8.18. Their density-of-states mass, with all bands and valleys, is 7.69 mₑ. At the edge's own wavevector, the next band lies 0.03 eV lower. Among the states within 0.1 eV of the edge, that vertical distance falls to about 0.02 eV.", "The remaining notes are on the crystal's structure and ground state.", "Without spin–orbit coupling, a wide gap in r²SCAN of an oxide of Bi is typically within about 10% of the measured edge of absorption."], "on_the_method": {"known_error": "We have no test on bands as narrow as its holes', whose masses depend strongly on the functional, and whose real carriers often hop as small polarons."}}, "run_times": {"this_property": ["r²SCAN single point with band energies, 7 runs (76 atoms, 16 k-points): from 94 s (bands at 30 k-points) to 23 min (bands at 237 k-points) on 16 vCPUs (Intel Xeon), summing to 79 min.", "BoltzTraP2, band interpolation and Boltzmann transport (76 atoms, 13 bands, 487 irreducible k-points): 3 s on 4 vCPUs (AMD EPYC).", "Together these used 21 vCPU-hours."]}}